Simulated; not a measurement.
{"title": "A radical breaks one of a surface atom's bonds (the etchant: H; the surface: amorphous Si₃N₄ with 4.3 F and 4.3 NH per nm²; the site: 2; the bond: to *N (a back bond); the atom's end groups: F₃; the atom's bonds to the solid: 1; the atom that the radical attacks: its neighbour; the earlier steps: 2 × HF)", "sort": "a radical breaks one of a surface atom's bonds", "series": [{"series": "A radical breaks one of a surface atom's bonds (the surface: amorphous Si₃N₄ with 4.3 F and 4.3 NH per nm²; the site: 2; the bond: to *N (a back bond); the atom's end groups: F₃; the atom's bonds to the solid: 1; the atom that the radical attacks: its neighbour; the earlier steps: 2 × HF)", "what_changes": "the etchant", "here": "H"}, {"series": "A radical breaks one of a surface atom's bonds (the etchant: H; the surface: amorphous Si₃N₄ with 4.3 F and 4.3 NH per nm²; the site: 2; the bond: to *N (a back bond); the atom's end groups: F₃; the atom's bonds to the solid: 1; the earlier steps: 2 × HF)", "what_changes": "the atom that the radical attacks", "here": "its neighbour"}, {"series": "A radical breaks one of a surface atom's bonds (the etchant: H; the atom's end groups: F₃; the atom's bonds to the solid: 1; the atom that the radical attacks: its neighbour; the earlier steps: 2 × HF; the kind of bond: one to the solid)", "what_changes": "the surface and its site", "here": "amorphous Si₃N₄ with 4.3 F and 4.3 NH per nm²; site 2; (*N)SiF₃; bond to *N (a back bond)"}, {"series": "A radical breaks one of a surface atom's bonds (the etchant: H; the surface: amorphous Si₃N₄ with 4.3 F and 4.3 NH per nm²; the site: 2; the atom's end groups at first: F; the atom that the radical attacks: its neighbour; the kind of bond: one to the solid; the earlier steps' gas: HF)", "what_changes": "the number of earlier steps on that atom", "here": "2, (*N)SiF₃, bond to *N (a back bond)"}], "method": "The structures were to be converged with r²SCAN+rVV10 on a slab, in VASP 6.6.1, after any search for them with a learned potential.", "no_result": "The potential found no product of an earlier step that holds together. ", "run_times": ["search for the lowest product with the learned potential PET-MAD and D3(BJ), 2 runs (97 atoms): 354 to 442 s each on 16 vCPUs (AMD EPYC, Intel Xeon)."]}